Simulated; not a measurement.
{"film": "amorphous In–Zn oxide (In:Zn = 1:3)", "defect": "one added F", "series": "Added F atoms in amorphous In–Zn oxide (In:Zn = 1:3), from site to site", "method": "Plane-wave PAW DFT in our DFT code, at the one k-point (¼, ¼, ¼) and at the film's own fixed lattice. r²SCAN found the structures, with the middle of a smooth cutoff at 330 eV in the searches and then at 540 eV. HSE06, DD-PBE0 and HISS are single points at those structures, at 510 eV. DD-PBE0 has 1/ε∞ = 0.252 of exact exchange, by the film's calculated ε∞, and HISS is a double range-separated hybrid. An even number of electrons was relaxed without spin, and then tested for a lower magnetic state in r²SCAN, but not in the hybrids. \"HSE06, relaxed\" is no single point, but has each structure converged again in HSE06. At each charge DFT relaxed starting structures about the site. Where a first round of those gave a form of the wanted sort, with an even number of electrons, a learned potential proposed more. The lowest form of that sort was taken, which needn't be the lowest in the cell. Where hops were searched, it then settled, step by step, into any lower minimum that it reaches with its charge kept, either over less than 0.2 eV or, if that minimum is no hop away, by a way no higher than its lowest hop. The film wasn't annealed about it. Only the ion F⁻ was searched, between the film's atoms or in the place of an O that it pushes out. The first starts lay within about 3.5 Å of the chosen O, and were followed wherever they relaxed to. A hop moves the defect by over 1.5 Å, or changes which anions are bonded to each other. It keeps its charge all the way, and in r²SCAN has a barrier back of at least 0.15 eV. Ways on which the charge leaves for a band weren't aimed at, and don't count. A move of under 2.5 Å counts only if the ion both loses a metal and gains one. Changing places with an O was hardly searched. A hop may only cross the void that it's in, and leaving that can take several times as much, so the lowest doesn't show how mobile it is. A hop's barrier is r²SCAN's highest saddle over the start, with no zero-point energy or correction for images. Where it has several, those within 0.1 eV of that one were tested too, and some lower ones, as where its prefactor is large. Its rate adds the waiting time over any of them that lengthens the wait by a quarter or more in some method. An untested one may still be the slowest. A rate is along that one way, and counts no time in any minimum but the start. A hop's end may fall further. A single hop may be undone, so these aren't the activation energies of diffusion. Climbing-image nudged elastic bands (NEBs) ran towards the likeliest neighbouring minima. A saddle was sought at each hump, and any that converged was relaxed down both sides, until saddles, or NEBs with no hump, joined the two ends, or a few rounds had run. The lowest hops found are given, with each sort of end in turn. Rates are from harmonic transition-state theory with quantum modes and no thermal expansion, times Skodje and Truhlar's tunnelling factor for a parabolic barrier. A prefactor is one saddle's rate divided by exp(−barrier/kT), so it includes the zero-point energy, which the barrier leaves out. Every method's rate has r²SCAN's prefactor, in which any other mode within 15 cm⁻¹ of zero counts as 15. The modes are the whole cell's, at the lower cutoff. Structures and charges are r²SCAN's. A way that was still unjoined after a few rounds of NEBs was dropped, unless those put it under every joined hop, in which case more were run. In, Ga and Zn count as bonded to O, F or N within 2.65, 2.35 and 2.5 Å, and to Cl within 0.35 more. Two anions are bonded within 2.1 Å, or 2.3 with Cl. A metal's count of O leaves out an added O₂. Its bond to O is broken or made if it passes that length by 0.15 Å on both sides.", "film's_making": "The film is modelled by 7 cubic, periodic and stoichiometric cells of 153 atoms, with no surface and no hydrogen of their own. A learned potential cooled each from a melt, at 30 K/ps from 1,900 to 700 K, at no pressure. Most compositions were cooled more slowly, but those like this one then tend to crystallise. 3 more of this film's cells were dropped for beginning to crystallise. r²SCAN relaxed the cells to zero pressure, though a cube keeps a shear stress of about 1 GPa, and aged them: it put a vacancy (neutral, and +2) or a proton at each O, or a hydride beside each metal atom, relaxed, undid that and relaxed again, and kept any form that was over 0.04 eV lower with no O–O or metal–metal bond. A wider search can still find lower ones. A sputtered or ALD film isn't made so, and its structure may differ.", "known_errors": "At 14 sites of seven such defects in two compositions, r²SCAN's search was repeated with about twice the starts and paths. Two, of F and Cl in an O's place, found lower starts and hadn't ended. Of the others' 14 lowest barriers, eight stayed within 0.05 eV, and six fell, by 3 to 23%, so a lower hop is often missed. Converged again in cells four times as large, in r²SCAN at the lower cutoff, 13 barriers moved by 0.06 eV (root mean square; 4% of their mean), and one of them by about 20%. Another, which moves 26 atoms, didn't converge there. At the same structures, 94 r²SCAN barriers, none of them O₂'s, differed in VASP by 0.05 eV (root mean square; 4% of their mean), and the oxide ion's by 9%. Against the RPA at the same structures, 131 barriers of F, Cl, N₂ and the oxide ion differed by 8% in r²SCAN, 4% in HSE06, 5% in DD-PBE0 and 14% in HISS (root mean squares, over their mean of 1.3 eV). These defects' prefactors weren't tested, and nor was the harmonic approximation.", "lab_check": "We know of no measured barrier or rate that is surely this defect's, so these values are unchecked.", "cell": {"atoms": "In18 Zn54 O81", "side_Å": 12.46, "film's_density_g/cm³": 6.03}, "site": "cell 6, site 104, an O that was chosen at random, apart from its cell's others", "charges": [{"charge": "−1", "start": {"it_is": "a fluoride ion", "its_anions": [{"atom": "F", "its_metals_(and_how_many_O_each_has)": "Zn at 2.04 Å (3 O), Zn at 2.09 Å (3 O), Zn at 2.26 Å (3 O)", "Bader_charge_e": -0.81}]}, "search": "21 relaxations at neighbouring places, 35 NEBs and 22 saddles, some of which may be the same", "hops": [{"hop": "F moves to another place", "its_move_Å": 4.54, "its_metals": {"kept": "none", "lost": "Zn3", "gained": "InZn3"}, "saddles_on_the_way": 1, "film's_change": {"furthest_move": "F by 4.54 Å", "move_over_0.5_Å": "1 F, 5 O and 2 Zn", "bonds_broken": "2 Zn–O", "bonds_made": "3 Zn–O"}, "saddle": {"its_unstable_mode_moves_most": "F", "its_anions": [{"atom": "F", "its_metals_(and_how_many_O_each_has)": "Zn at 1.94 Å (4 O), Zn at 1.94 Å (3 O), In at 2.48 Å (5 O)", "Bader_charge_e": -0.81}], "atoms_within_3.5_Å_of_the_moving_F_xyz": "F 0.00 0.00 0.00; Zn 0.10 1.14 -1.57; Zn 0.83 -0.48 1.69; O -0.60 -0.63 -2.29; In 0.48 -2.12 -1.18; O 0.52 -2.26 0.97; O -0.50 0.76 2.47; Zn -2.16 0.68 1.51; O 0.04 2.73 0.13; O -2.55 -0.99 0.79; O 2.07 1.08 -1.65; In -2.56 -1.02 -1.37; Zn 1.96 2.48 -0.10; Zn -1.46 -2.66 1.23; O -1.54 -2.92 -0.83; Zn 3.33 -0.27 -1.01; O 2.41 0.22 2.52", "imaginary_wavenumber_cm⁻¹": 73}, "end": {"it_is": "a fluoride ion", "its_anions": [{"atom": "F", "its_metals_(and_how_many_O_each_has)": "Zn at 1.93 Å (3 O), Zn at 2.12 Å (4 O), Zn at 2.25 Å (4 O), In at 2.34 Å (5 O)", "Bader_charge_e": -0.81}]}, "end_over_the_start_eV": {"r²SCAN": 0.85, "HSE06": 0.86, "DD-PBE0": 0.87, "HISS": 0.85, "HSE06, relaxed": 0.86}, "barrier_eV": {"r²SCAN": 1.29, "HSE06": 1.32, "DD-PBE0": 1.33, "HISS": 1.35, "HSE06, relaxed": 1.33}, "barrier's_range_across_methods": {"eV": 0.06, "percent_of_their_mean": 5}, "zero-point_change_eV": 0.0, "rates": {"100 °C": {"prefactor_THz": 3.2, "log10_of_the_rate_per_second": {"r²SCAN": -4.9, "HSE06": -5.4, "DD-PBE0": -5.4, "HISS": -5.7, "HSE06, relaxed": -5.4}, "range_in_decades": 0.8}, "250 °C": {"prefactor_THz": 3.3, "log10_of_the_rate_per_second": {"r²SCAN": 0.1, "HSE06": -0.2, "DD-PBE0": -0.3, "HISS": -0.5, "HSE06, relaxed": -0.3}, "range_in_decades": 0.6}, "400 °C": {"prefactor_THz": 3.4, "log10_of_the_rate_per_second": {"r²SCAN": 2.9, "HSE06": 2.6, "DD-PBE0": 2.6, "HISS": 2.4, "HSE06, relaxed": 2.6}, "range_in_decades": 0.5}}}, {"hop": "F moves to another place", "its_move_Å": 3.77, "its_metals": {"kept": "Zn", "lost": "Zn2", "gained": "Zn2"}, "saddles_on_the_way": 2, "film's_change": {"furthest_move": "F by 3.77 Å", "move_over_0.5_Å": "1 F, 3 O and 1 Zn", "bonds_broken": "1 Zn–O", "bonds_made": "1 Zn–O"}, "saddle": {"its_unstable_mode_moves_most": "O", "its_anions": [{"atom": "F", "its_metals_(and_how_many_O_each_has)": "Zn at 1.95 Å (3 O), Zn at 2.37 Å (4 O), Zn at 2.41 Å (4 O)", "Bader_charge_e": -0.8}], "moving_O's_metals": "Zn at 1.92 Å (4 O), Zn at 2.02 Å (4 O), In at 2.07 Å (5 O)", "atoms_within_3.5_Å_of_the_moving_O_xyz": "O 0.00 0.00 0.00; Zn -0.68 0.56 -1.71; Zn -0.58 1.61 1.08; In 1.34 -1.58 0.07; F 1.69 0.67 -1.82; O -1.39 2.22 -0.58; Zn 1.56 2.24 -0.66; Zn -2.42 -0.81 1.18; O -1.66 0.62 2.27; O 1.21 -1.52 2.23; O -1.45 -2.51 1.04; Zn -1.21 -2.76 -0.85; O 0.60 -2.75 -1.47; O 0.77 3.10 1.09; Zn 1.46 0.12 3.08", "imaginary_wavenumber_cm⁻¹": 102}, "end": {"it_is": "a fluoride ion", "its_anions": [{"atom": "F", "its_metals_(and_how_many_O_each_has)": "Zn at 2.02 Å (3 O), Zn at 2.11 Å (4 O), Zn at 2.12 Å (4 O)", "Bader_charge_e": -0.81}]}, "end_over_the_start_eV": {"r²SCAN": 1.0, "HSE06": 1.0, "DD-PBE0": 1.0, "HISS": 0.97, "HSE06, relaxed": 1.0}, "barrier_eV": {"r²SCAN": 1.48, "HSE06": 1.5, "DD-PBE0": 1.5, "HISS": 1.56, "HSE06, relaxed": 1.49}, "barrier's_range_across_methods": {"eV": 0.08, "percent_of_their_mean": 5}, "zero-point_change_eV": -0.01, "rates": {"100 °C": {"prefactor_THz": 9.7, "log10_of_the_rate_per_second": {"r²SCAN": -7.0, "HSE06": -7.2, "DD-PBE0": -7.3, "HISS": -8.1, "HSE06, relaxed": -7.2}, "range_in_decades": 1.0}, "250 °C": {"prefactor_THz": 9.7, "log10_of_the_rate_per_second": {"r²SCAN": -1.3, "HSE06": -1.4, "DD-PBE0": -1.5, "HISS": -2.0, "HSE06, relaxed": -1.4}, "range_in_decades": 0.7}, "400 °C": {"prefactor_THz": 9.7, "log10_of_the_rate_per_second": {"r²SCAN": 1.9, "HSE06": 1.8, "DD-PBE0": 1.7, "HISS": 1.3, "HSE06, relaxed": 1.8}, "range_in_decades": 0.6}}}], "barriers_of_the_other_hops_that_were_found,_in_r²SCAN_at_the_lower_cutoff_eV": [1.67, 1.71, 1.95, 2.23, 2.3, 2.35, 2.65]}], "note_on_the_runs": "A run of rough relaxations has up to four, with the time of all and the steps of the longest.", "run_times": ["rough r²SCAN relaxations of a search, in our DFT code, 6 runs (154 atoms): 92 to 917 s each on 4 vCPUs (AMD EPYC, AMD EPYC 9755).", "rough r²SCAN bands, with their saddles and descents, in our DFT code, 35 runs (154 atoms): 334 to 6,622 s each on 4 vCPUs (AMD EPYC, AMD EPYC 9755, Intel Xeon).", "r²SCAN saddle search and single point, in our DFT code, 2 runs (154 atoms): 224 to 230 s each on 8 vCPUs (AMD EPYC 9755).", "single points in HSE06, DD-PBE0, HISS, with the search for lower states, in our DFT code, 4 runs (154 atoms): 35 to 38 s each on one H100.", "HSE06 saddle search and single point, in our DFT code, 2 runs (154 atoms): 25 to 26 s each on one H100.", "r²SCAN relaxation and single point, in our DFT code, 2 runs (154 atoms): 195 to 231 s each on 8 vCPUs (AMD EPYC 9755).", "HSE06 relaxation and single point, in our DFT code, 2 runs (154 atoms): 21 to 22 s each on one H100.", "the whole cell's rough r²SCAN force constants, by finite differences, in our DFT code, 3 runs (154 atoms): 152 to 157 s each on one H100."]}